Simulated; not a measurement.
{"property": "how strain changes a point defect's energies", "host": "3C-SiC", "formula": "SiC", "defect": "Ni on a site of Si", "symbol": "Ni_Si", "method": "Plane-wave PAW DFT, in a supercell of 256 sites with one k-point away from Γ, Gaussian smearing of 0.01 eV and no symmetry, at 0 K and without vibrations, dispersion or spin–orbit coupling. Each charge starts from its own lowest site, structure and spin, which a search of many sites, rebonded shapes and random moves had found in r²SCAN and HSE06, without strain. HSE06 relaxed the atoms to 0.005 eV/Å without strain, and to 0.01 at each strain of the series. DD-r²SCAN and r²SCAN each moved the atoms again, without strain. Each method has its own lattice and elastic constants, and its cutoff's middle is 390 eV in HSE06, 570 eV in DD-r²SCAN and 570 eV in r²SCAN. DD-r²SCAN is a dielectric-dependent global hybrid on r²SCAN, whose 15.3% of exact exchange is the inverse of r²SCAN's optical permittivity. G₀W₀ gives only the slope of the host's gap, on r²SCAN's orbitals and lattice and among 6×6×6 k-points. Each relaxed cell was searched for lower electronic states, with an open shell's net spin held. A strained one starts from the unstrained structure and magnetic order, so another form may come lower under strain. Dipoles come from the stress less the perfect supercell's, averaged over the defect's own symmetry. Charged formation energies have Kumagai and Oba's correction, with r²SCAN's static permittivity and its slope in the strain. Their dipoles take the band edge's own slope, in place of the program's estimated offset.", "known_error": "Against measurements, and as a share of their mean size, HSE06 missed the volumes of 12 dopants in Si, Ge, GaAs and diamond by 20% on average, the pressure shifts of 16 levels in Si, Ge, GaAs and InP by 19%, and the traceless dipoles of 6 defects in Si and diamond by 26%, with every clear sign right. Most of those levels' shifts are largely the band's own. No other host was checked, and so no oxide or nitride.", "definitions": "Strain and stress are positive in tension. The conventional cell's a lies along x and its b in the plane of x and y, and tensors are listed as xx, yy, zz, yz, xz and xy. The elastic dipole is minus the formation energy's slope in the strain, with the atoms' chemical potentials fixed. The relaxation volume is that energy's slope in the pressure, where 1 Å³ is 6.24 meV/GPa. It's the crystal's change of volume at a fixed number of sites. An atom's listed neighbours are only its nearest, and may leave out bonds that are over about a tenth longer. A charged defect's values depend on where its electrons go, and have the Fermi level tied to the valence band's top unless they name the conduction band. Where a strain splits either edge, dipoles and slopes take its mean, while the series takes the highest valence state and the lowest conduction one. Under biaxial strain the crystal is a film on the named plane with a free face, and under uniaxial stress a bar along the named direction with free sides, both by linear elasticity. Planes or directions that are alike in HSE06 are listed apart where another method tells them apart. They may be alike only by chance. Otherwise that method's state has less symmetry, or a slight distortion was averaged away in HSE06, and then which of them is singled out is arbitrary. Slopes are for the printed orientation under each equivalent plane or direction. The series takes at each sign the one that lowers the energy most, as if the defect could turn. Each charge is oriented and turned by itself, so the difference of two charges' printed slopes needn't be a level's.", "notes": ["By the search it can also take the charge +2, at which it wasn't strained.", "In r²SCAN the dipole of the charge +1 has other axes than in HSE06, so that state has turned or taken another distortion.", "At a biaxial strain of -1% in HSE06, the charge +1 may have changed its form, as its energy is 39 meV lower than the stresses account for.", "At a biaxial strain of +1% in HSE06, the charge +1 may have changed its form, as its energy is 21 meV lower than the stresses account for.", "At a uniaxial strain of +1% in HSE06, the charge +1 may have changed its form, as its energy is 16 meV lower than the stresses account for.", "In r²SCAN the dipole of the charge 0 has other axes than in HSE06, so that state has turned or taken another distortion.", "At a biaxial strain of -1% in HSE06, the charge 0 may have changed its form, as its energy is 20 meV lower than the stresses account for.", "At a biaxial strain of +1% in HSE06, the charge 0 may have changed its form, as its energy is 29 meV lower than the stresses account for.", "At a uniaxial strain of -1% in HSE06, the charge 0 may have changed its form, as its energy is 16 meV lower than the stresses account for."], "host_crystal": {"space_group": "F-43m", "gap_under_pressure_meV_per_GPa": {"G₀W₀": -0.7}}, "states": [{"charge": 1, "net_spin_μB": 1}, {"charge": 0, "net_spin_μB": 2}, {"charge": -1, "net_spin_μB": 3}], "levels": [{"transition": "(+1/0)"}, {"transition": "(0/-1)"}], "agreement_of_the_methods": "Each of the defect's volumes and slopes has 3 methods. Of the 21 that aren't close to zero, they differ on the sign of 6 (the biaxial slope for the charge +1 on (0 1 0), the uniaxial slope for the charge +1 on [1 -1 0], the uniaxial slope for the charge +1 on [1 0 -1] and the biaxial slope for the charge 0 on (0 1 0), among others), and their range is a median 26% of the largest size. They agree on the order of the charges' volumes.", "run_times": ["HSE06 relaxation and search for lower states of the perfect supercell, in the DFT code (256 atoms): 32 s on one H200.", "HSE06 relaxation and search for lower states, in the DFT code, 5 runs (256 atoms): 38 to 91 s each on one H100.", "HSE06 relaxations and searches for lower states under strain of the perfect supercell, in the DFT code, 3 runs (256 atoms): 43 to 71 s each on one H200.", "HSE06 relaxations and searches for lower states under strain of the perfect supercell, in the DFT code (256 atoms): 48 s on one H100.", "HSE06 relaxations and searches for lower states under strain, in the DFT code, 3 runs (256 atoms): 192 to 402 s each on one H100.", "DD-r²SCAN relaxation and search for lower states of the perfect supercell, in the DFT code (256 atoms): 44 s on one H200.", "DD-r²SCAN relaxation and search for lower states, in the DFT code, 3 runs (256 atoms): 63 to 83 s each on one H100.", "r²SCAN relaxation and search for lower states of the perfect supercell, in the DFT code (256 atoms): 160 s on 8 vCPUs (AMD EPYC).", "r²SCAN relaxation and search for lower states, in the DFT code, 3 runs (256 atoms): 471 to 1,371 s each on 8 vCPUs (Intel Xeon)."]}